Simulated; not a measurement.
{"formula": "AlSnO(BO3)", "space_group": "Pnma", "property": "Bader charges", "method": {"name": "r²SCAN, with Bader's analysis of the density", "program": "our DFT code", "known_error": "In our tests on over 100 crystals, our DFT code's and VASP's mean charges of an element differed by 0.01 e in the median, and by about 0.3 e at most, in perchlorates, where our DFT code's match a calculation with all the electrons."}, "notes": ["Sites are numbered by element in the order of the structure's list, and are given only where an element's atoms differ by 0.05 e or more.", "A Bader charge is not an oxidation state: in a salt it's usually smaller, and in an alloy it also counts how the atoms share the space.", "Our own script averages the atoms' charges, and gives any maximum of the density on a bond between two like atoms of a non-metal or metalloid to those atoms.", "The values leave out spin–orbit coupling.", "The remaining notes are on the crystal's structure and ground state.", "The gap in r²SCAN is typically 20 to 30% too narrow, by our tests."], "structure": {"cell": {"a": 7.226, "b": 5.69, "c": 7.746}, "sites": [["Al", "4a", 0, 0, 0], ["Sn", "4c", 0.0933, 0.25, 0.3618], ["B", "4c", 0.2743, 0.25, 0.7646], ["O", "4c", 0.1572, 0.25, 0.9034], ["O", "4c", 0.4009, 0.25, 0.3808], ["O", "8d", 0.1637, 0.5419, 0.1928]], "relaxed_in": "r²SCAN", "starting_structure": "a guess, made by putting other elements into another crystal's structure, and relaxing or resizing it with learned potentials"}, "values": {"mean_charges_e": {"Al": 2.6, "Sn": 1.43, "B": 2.42, "O": -1.61}, "charges_of_unlike_sites_e": {"O1": -1.68, "O2": -1.56, "O3": -1.6}, "mean_basin_volumes_Å3": {"Al": 3.2, "Sn": 21.9, "B": 1.6, "O": 13.2}}, "ground_state": {"method": "r²SCAN", "program": "our DFT code", "energy_above_hull_meV_per_atom": 0, "magnetic_order": "none"}, "run_times": {"this_property": ["Our DFT code, r²SCAN single point with Bader charges (28 atoms, 120 k-points): 9 s on 16 vCPUs (AMD EPYC)."]}}